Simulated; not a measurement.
{"formula": "La2Ir5AlB2", "space_group": "P4/mbm", "property": "plasma frequency and Fermi velocity", "method": {"name": "r²SCAN", "program": "The DFT code and BoltzTraP2 26.3.1", "known_error": "In our tests on 28 metals, its plasma frequencies missed the measured ones by 13% in the median and were mostly too high, most of all in the magnets Fe and FeSn, at 1.7 and 2.6 times the measured."}, "notes": ["BoltzTraP2 interpolated the bands from 200 irreducible k-points. The sums over the Fermi surface are at 300 K, without spin–orbit coupling. The plasma frequency is Drude's, unscreened. All electrons are taken to have one mean free path λ, which isn't calculated. Correlations that make electrons heavier are left out."], "structure": {"cell": {"a": 9.889, "c": 3.146}, "sites": [["La", "4g", 0.1791, 0.6791, 0], ["Ir", "2c", 0, 0.5, 0.5], ["Ir", "8j", 0.067, 0.2244, 0.5], ["Al", "2a", 0, 0, 0], ["B", "4g", 0.3809, 0.8809, 0]], "relaxed_in": "r²SCAN", "starting_structure": "a guess, made by putting other elements into a known structure and scaling its cell"}, "values": {"plasma_frequency_eV": 3.48, "rms_fermi_velocity_1e5_m_per_s": 5.27, "resistivity_times_mean_free_path_1e-16_ohm_m2": 22.6, "lowest_plasma_frequency_eV": 3.14, "highest_plasma_frequency_eV": 4.08, "resistivity_times_mean_free_path_along_best_axis_1e-16_ohm_m2": 14.0, "resistivity_times_mean_free_path_along_worst_axis_1e-16_ohm_m2": 32.8}, "ground_state": {"method": "r²SCAN", "program": "dft", "energy_above_hull_meV_per_atom": 236, "magnetic_order": "none"}, "notes_on_the_results": {"notes": ["The plasma frequency is 3.14 eV in the ab plane and 4.08 along c, with a root mean square of 3.48. On their own k-mesh, these sums have 0.26 states per eV and atom at the Fermi level.", "The resistivity times λ is 32.8 × 10⁻¹⁶ Ω m² in the ab plane and 14.0 along c, with a harmonic mean of 22.6."]}, "run_times": {"this_property": ["r²SCAN single point with band energies, 5 runs (20 atoms, 144 k-points): from 15 s (bands at 42 k-points) to 69 s (bands at 200 k-points) on 16 vCPUs, summing to 3.3 min.", "BoltzTraP2, band interpolation and Boltzmann transport, 3 runs (20 atoms, 12 bands): from 4 s (42 irreducible k-points) to 5 s (200 irreducible k-points) on 4 vCPUs (AMD EPYC), summing to 14 s.", "Together these used 53 vCPU-minutes."]}}